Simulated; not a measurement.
{"property": "segregation of a dopant, solute or vacancy to a planar fault", "host": "Ge", "host_structure": "diamond-cubic", "fault": "coherent twin boundary on (1 1 1)", "guest": "interstitial Cu, at a charge of +1", "series": ["Interstitials at the coherent twin boundary on (1 1 1) in diamond-cubic Ge"], "definition": "A segregation energy is that of the cell with the guest at a site, less that with it at the reference, 6.6 Å from the fault's middle. A negative one means that the fault binds the guest. The cell has a uniform background of opposite charge, and no free carriers. The record is for this charge alone, which needn't be the stable one.", "method": "r²SCAN in VASP 6.6.1, with plane waves and PAW, in a fixed periodic cell of 240 sites, in which the faults lie 16 Å apart and the guest 13.9 Å from its images. The learned potential PET-MAD, which knows no charge, relaxed 17 starts, in the empty spheres and bonds near the fault and far from it. r²SCAN relaxed every atom from 16 starts, among them the potential's lowest forms, shaken and without symmetry. It took the PAW files Ge and Cu, and our own optimiser moved the atoms. Any Bader charges are critic2's, on VASP's grid, and any moments are within the PAW spheres. The plane waves had a cutoff of 370 eV, with Gaussian smearing of 0.01 eV, and energies are taken to zero width. The k-mesh was 2×2×1, shifted off Γ. Each final structure was run with and without spin, unless it had closed shells and a gap of over 0.4 eV, and the lower state kept. HSE06 and PBEsol repeated the main sites as single points on r²SCAN's structures, at 370 and 370 eV. The structures were scaled by 1.004 for PBEsol, which brings the pure host to that functional's own volume. HSE06 began from r²SCAN's spin, at the one k-point (¼, ¼, ¼) and with a coarser grid for the orbitals, and its energies add r²SCAN's change from those to its own mesh and grid. There is no spin–orbit coupling, and no vibration or temperature. Neighbours are listed out to 3.00 Å, or to 1.22 times the nearest one's distance if that is more. The clean fault's and the perfect crystal's values are from smaller cells, with their own meshes and cutoffs. VASP's warning BRMIX is harmless where it comes from starting a charged cell with neutral atoms' densities.", "known_errors": "No segregation energy has been checked against a measurement. Wider or longer cells moved ten guests' energies by 0.003 eV (3%) on average, and at most by 0.019. A search with about three times the starts, and harder shakes, changed one of 32 cases drawn at random by over 0.01 eV: an interstitial H, by 0.08. None of those guests had a lone pair. Any checks and tests that are quoted were made in another program, our DFT code, on like cells. On 33 cases in semiconductors, the two programs' segregation energies differed on average by 0.005 eV (2%) in r²SCAN and 0.004 (2%) in HSE06, and at most by 0.04 of 1.5 eV.", "segregation_energy_on_the_lowest_site_found_in_the_fault's_own_layers_eV": {"r2SCAN": -0.072, "HSE06": -0.056, "PBEsol": -0.069}, "agreement": "The methods agree on the sign. They span 0.016, or 24% of their mean size.", "sites": [{"height_ang": 0.0, "segregation_energy_eV": {"r2SCAN": -0.043}, "r2SCAN": {"neighbours_ang": "2 Ge at 2.396, 4 Ge at 2.462", "bader_charge_e": 0.1, "gap_on_a_mesh_that_misses_the_band_edges_eV": 0.72}}, {"height_ang": 0.01, "segregation_energy_eV": {"r2SCAN": 0.193}, "r2SCAN": {"neighbours_ang": "2 Ge at 2.623, 2 Ge at 2.627, 1 Ge at 2.689, 1 Ge at 2.694, 1 Ge at 3.094, 1 Ge at 3.101, 2 Ge at 3.166, 2 Ge at 3.173", "bader_charge_e": 0.3, "gap_on_a_mesh_that_misses_the_band_edges_eV": 0.35}}, {"height_ang": 1.61, "segregation_energy_eV": {"r2SCAN": -0.072, "HSE06": -0.056, "PBEsol": -0.069}, "r2SCAN": {"neighbours_ang": "3 Ge at 2.448, 3 Ge at 2.459", "bader_charge_e": 0.1, "gap_on_a_mesh_that_misses_the_band_edges_eV": 0.7}}, {"height_ang": 2.9, "segregation_energy_eV": {"r2SCAN": 0.028}, "r2SCAN": {"neighbours_ang": "1 Ge at 2.506, 2 Ge at 2.514, 1 Ge at 2.570, 1 Ge at 2.819, 2 Ge at 2.835, 2 Ge at 2.906, 1 Ge at 2.920", "bader_charge_e": 0.3, "gap_on_a_mesh_that_misses_the_band_edges_eV": 0.66}}, {"height_ang": -3.28, "segregation_energy_eV": {"r2SCAN": -0.033}, "r2SCAN": {"neighbours_ang": "2 Ge at 2.450, 4 Ge at 2.458", "bader_charge_e": 0.1, "gap_on_a_mesh_that_misses_the_band_edges_eV": 0.8}}, {"height_ang": 3.65, "segregation_energy_eV": {"r2SCAN": 0.042}, "r2SCAN": {"neighbours_ang": "1 Ge at 2.501, 1 Ge at 2.521, 1 Ge at 2.528, 1 Ge at 2.563, 1 Ge at 2.816, 1 Ge at 2.826, 1 Ge at 2.859, 1 Ge at 2.875, 1 Ge at 2.907, 1 Ge at 2.917", "bader_charge_e": 0.3, "gap_on_a_mesh_that_misses_the_band_edges_eV": 0.68}}, {"height_ang": 4.87, "segregation_energy_eV": {"r2SCAN": 0.002}, "r2SCAN": {"neighbours_ang": "2 Ge at 2.447, 1 Ge at 2.450, 3 Ge at 2.460", "bader_charge_e": 0.1, "gap_on_a_mesh_that_misses_the_band_edges_eV": 0.81}}, {"height_ang": -6.59, "role": "the reference", "stands_at_eV": 0.0, "r2SCAN": {"neighbours_ang": "2 Ge at 2.447, 1 Ge at 2.453, 3 Ge at 2.464", "bader_charge_e": 0.1, "gap_on_a_mesh_that_misses_the_band_edges_eV": 0.81}}, {"height_ang": 6.97, "segregation_energy_eV": {"r2SCAN": 0.067}, "r2SCAN": {"neighbours_ang": "2 Ge at 2.508, 1 Ge at 2.526, 1 Ge at 2.566, 1 Ge at 2.818, 1 Ge at 2.834, 1 Ge at 2.840, 2 Ge at 2.898, 1 Ge at 2.920", "bader_charge_e": 0.3, "gap_on_a_mesh_that_misses_the_band_edges_eV": 0.67}}, {"height_ang": -8.2, "segregation_energy_eV": {"r2SCAN": 0.009}, "r2SCAN": {"neighbours_ang": "3 Ge at 2.451, 3 Ge at 2.457", "bader_charge_e": 0.1, "gap_on_a_mesh_that_misses_the_band_edges_eV": 0.78}}], "clean_fault_r2SCAN": {"energy_mJ_per_m2": 33.8, "expansion_along_the_normal_ang": 0.009, "volume_for_each_site_ang3": 22.92}, "perfect_crystal_r2SCAN": {"space_group": "Fd-3m (227)", "unstrained_cell_to_which_the_indices_refer": {"a_ang": 5.68, "b_ang": 5.68, "c_ang": 5.68, "alpha": 90.0, "beta": 90.0, "gamma": 90.0}, "bulk_modulus_at_fixed_shape_and_sites_GPa": 73, "unstrained_gap_on_its_own_denser_mesh_eV": 0.37}, "structures_r2SCAN": {"about": "The atoms are those nearest the guest, in Å from it, with z along the fault's normal.", "cell_ang": [[12.049, -6.957, 0.0], [0.0, 13.913, 0.0], [0.0, 0.0, 32.812]], "at_a_height_of_1.61_ang": ["Cu 0.000 0.000 0.000", "Ge 2.090 1.206 -0.397", "Ge 0.002 -2.417 -0.397", "Ge -2.092 1.209 -0.396", "Ge -2.088 -1.206 0.481", "Ge -0.003 2.411 0.481", "Ge 2.088 -1.209 0.481", "Ge 2.020 1.166 -2.875", "Ge 0.000 -2.334 -2.875", "Ge -2.021 1.166 -2.875", "Ge -0.001 -0.001 3.728", "Ge 0.000 2.331 2.938", "Ge -2.019 -1.166 2.938", "Ge 2.019 -1.167 2.938", "Ge 2.007 -1.160 -3.680", "Ge -0.002 2.317 -3.680", "Ge -2.009 -1.160 -3.680"], "at_the_reference": ["Cu 0.000 0.000 0.000", "Ge -2.097 0.064 -1.257", "Ge 2.098 0.064 -1.258", "Ge 0.002 -1.149 2.167", "Ge 0.000 1.276 -2.106", "Ge -2.088 0.066 1.308", "Ge 2.089 0.067 1.308", "Ge 0.000 -3.395 -1.198", "Ge 2.022 -2.269 -2.042", "Ge -2.024 -2.269 -2.041", "Ge 0.000 -3.440 1.265", "Ge -0.001 3.527 1.254", "Ge 0.000 3.567 -1.207", "Ge -2.019 2.397 2.093", "Ge 2.019 2.398 2.094"]}, "run_times": ["r²SCAN relaxation of the perfect crystal, in VASP (2 atoms): 169 s on 16 vCPUs (AMD EPYC).", "r²SCAN relaxation of a fault, with single points of it and of the perfect crystal, in VASP (20 atoms): 282 s on 32 vCPUs (AMD EPYC).", "a search of a guest's sites and forms on the learned potential PET-MAD (240 atoms): 174 s on 16 vCPUs (AMD EPYC).", "r²SCAN runs of the wide cell without a guest, in VASP, 2 runs (240 atoms): 847 to 3,998 s each on 32 vCPUs (AMD EPYC).", "r²SCAN relaxation and single point of a guest at one site, in VASP, 16 runs (241 atoms): 2,424 to 12,922 s each on 32 vCPUs (AMD EPYC, Intel Xeon).", "HSE06 single points on r²SCAN's structures, in VASP, 2 runs (241 atoms): 5,186 to 6,395 s each on 32 vCPUs (AMD EPYC).", "PBEsol search for the perfect crystal's volume, in VASP (2 atoms): 15 s on 16 vCPUs (AMD EPYC).", "PBEsol single points on r²SCAN's structures, in VASP, 2 runs (241 atoms): 766 to 808 s each on 32 vCPUs (AMD EPYC)."]}